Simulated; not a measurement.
{"formula": "Fr2NiSe2", "space_group": "Immm", "property": "effective masses", "method": {"name": "r²SCAN+rVV10 without spin–orbit coupling or phonons, as the bare bands' conductivity masses, averaged over each edge's carriers at 300 K", "program": "The DFT code and BoltzTraP2 26.3.1", "known_error": "We have no test on the edges of a gap that may lie between d levels, whose masses depend strongly on the functional."}, "notes": ["A carrier's mass is the harmonic mean over directions.", "The distance to the next band is the least at one k-point, among the states within 0.1 eV of the edge.", "Spin–orbit coupling on its heavy atoms can change the masses markedly.", "Coordinates of k are in the reciprocal axes of the conventional cell.", "The remaining notes are on the crystal's structure and ground state.", "Nearly all the compounds of Fr from which the hull is built are copies of like elements' compounds, so a missing competing phase is likelier than usual."], "caution": "Some of these results are doubtful; see the notes after them.", "values": {"electron_mass_mₑ": 1.6, "electron_masses_by_direction_mₑ": {"along b": 1.2, "along a": 1.3, "along c": 3.5}, "electron_density_of_states_mass_mₑ": 4.6, "effective_density_of_conduction_states_at_300_K_per_cm3": 2.5e+20, "conduction_bottom_at": "near k = (0.27, 0.52, 0)", "distance_to_the_next_conduction_band_eV": 1.53, "hole_mass_mₑ": 1.6, "hole_masses_by_direction_mₑ": {"along b": 1.2, "along a": 1.7, "along c": 2.1}, "hole_density_of_states_mass_mₑ": 1.5, "effective_density_of_valence_states_at_300_K_per_cm3": 4.7e+19, "valence_top_at": "Γ", "distance_to_the_next_valence_band_eV": 0.53}, "structure": {"cell": {"a": 3.701, "b": 7.819, "c": 10.903}, "sites": [["Fr", "4i", 0, 0, 0.3084], ["Ni", "2b", 0, 0.5, 0.5], ["Se", "4g", 0, 0.1939, 0]], "relaxed_in": "r²SCAN+rVV10", "starting_structure": "a guess, made by putting other elements into a structure that a learned potential had relaxed, and scaling its cell"}, "ground_state": {"method": "r²SCAN+rVV10", "program": "dft", "energy_above_hull_meV_per_atom": 45, "magnetic_order": "none"}, "notes_on_the_results": {"notes": ["The gap of these bands, 0.72 eV, is well under HSE06's with spin–orbit coupling, 1.97, but HSE06 can overstate the gaps of such compounds, so either may be the nearer.", "The remaining notes are on the crystal's structure and ground state.", "Another structure of this formula, one built by analogy with a form of Cs₂MnSe₂, in space group C2/m, lies 8 meV per atom below the crystal.", "At its size, the gap in r²SCAN+rVV10 is typically 20 to 40% too narrow, by our tests, and can be under half the real one."]}, "run_times": {"this_property": ["r²SCAN+rVV10 single point with band energies, 3 runs (5 atoms, 135 k-points): from 30 s (bands at 22 k-points) to 42 s (bands at 64 k-points) on 4 vCPUs (Intel Xeon), summing to 1.8 min.", "r²SCAN+rVV10 single point with band energies, 4 runs (5 atoms, 135 k-points): from 14 s to 21 s (both of those: bands at 320 k-points) on 16 vCPUs (Intel Xeon), summing to 72 s.", "BoltzTraP2, band interpolation and Boltzmann transport (5 atoms, 2 bands, 594 irreducible k-points): 20 s on 4 vCPUs (Intel Xeon).", "Together these used 28 vCPU-minutes."]}}